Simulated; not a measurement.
{"property": "ideal shear strength", "host": "AlSb", "host_structure": "zinc-blende", "load": "shear on (1 1 1) along [1 1 -2]", "series": ["Ideal strengths of zinc-blende AlSb", "The ideal strength of zinc-blende crystals in shear on (1 1 1) along [1 1 -2]"], "definition": "The crystal's (1 1 1) planes, whose normal is z, are sheared evenly towards [1 1 -2], which is x, with its atoms and the other five stresses relaxed. The ideal strength is the first peak of the true stress against the engineering strain, along a path that keeps the cell's periodicity and the symmetry that the load leaves. It is an upper bound for a crystal with no defects, and real ones usually fail far below it.", "method": "r²SCAN, PBEsol and RPBE each relaxed the crystal and followed its own path, in VASP 6.6.1 (a patched build), in a cell of 2 atoms with 4,096 k-points and Gaussian smearing of 0.1 eV. All values are from plane waves to 600 eV and the PAW datasets Al and Sb_d_GW. Stresses were corrected for the basis's Pulay stress. An optimiser of ours relaxed whatever the load's symmetry leaves free, until what was left should change the stress by about 1% or 0.02 GPa, though a point, even the peak, can be some 6% high where the crystal is about to give way. The highest point was then nudged, within that symmetry, and relaxed again more tightly. A fall of under 2% or 0.03 GPa isn't counted as a peak. The peak is the highest calculated point, so its strain can be off by half a step, and its stress can be about 2% low. HSE06 is a single point at r²SCAN's peak, on 125 k-points. Its stress is the slope of its energy along that path, with r²SCAN's change to the finer mesh added, so it only estimates its own peak. The runs had no spin, and at the highest stress a start from parallel moments found no lower state. r²SCAN's path was tested near its highest stress, and further back if it was unstable there. The test took the phonons by finite displacements (Phonopy), at the 16 wavevectors of a supercell of 32 atoms with 36 k-points, and long waves in every direction from the elastic constants under that stress. It misses instabilities at other wavevectors, and any that has healed by that strain. Wavevectors are in the conventional cell's reciprocal vectors. Gaps are those on the k-mesh. There is no spin–orbit coupling, zero-point motion or temperature.", "known_errors": "On the cases calculated so far, the main method missed its check against published measurements, most of them taken from abstracts or at second hand: a crystal's lowest limit in shear differed from the stress at an indenter's first pop-in by 38% (1.9 GPa) at the median of 22 crystals, and was the higher in 12, and the order was right in 83% of the pairs whose measurements differ by over 30%. In a sample of cases, a finer k-mesh with less smearing moved most peaks by under 1%, but several metals' by up to 7%. Where a curve pauses, the mesh can also decide whether that pause counts as the first peak, and so change the value severalfold. Single points in a second code, our DFT code, on the same structures gave most peak stresses within 2%, and all over 1 GPa within 6%. Where PBEsol's peak was estimated in the same way as HSE06's, as a test, it missed that functional's own by 1% at the median, but by over 10% in a few cases.", "peak_stress_GPa": {"r2SCAN": 4.39, "PBEsol": 3.22, "RPBE": 3.8, "HSE06": 4.5}, "agreement": "The methods span 1.28 GPa, or 32% of their mean size.", "strain_at_the_peak_percent": {"r2SCAN": 35.0, "PBEsol": 24.5, "RPBE": 31.5}, "how_the_path_ends": {"r2SCAN, PBEsol and RPBE": "The stress passes through a smooth peak."}, "earlier_instability": "In r²SCAN no tested phonon or long wave is clearly unstable at a strain of 28.0%, where the stress is 97% of its highest.", "peak_stress_over_modulus_under_this_load_r2SCAN": 0.163, "unstrained_crystal": {"space_group": "F-43m (216)", "conventional_cell_to_which_the_indices_refer": {"r2SCAN": {"a_ang": 6.176}, "PBEsol": {"a_ang": 6.158}, "RPBE": {"a_ang": 6.276}}, "modulus_under_this_load_from_the_elastic_constants_r2SCAN_GPa": 26.9, "the_same_from_a_parabola_through_the_path's_first_three_points_r2SCAN_GPa": 27.0, "structure_r2SCAN": {"cell_ang": [[-1.261, 2.183, 3.566], [-1.261, -2.183, 3.566], [2.521, 0.0, 3.566]], "atoms_ang": ["Al 0.000 0.000 0.000", "Sb 0.000 0.000 2.674"]}}, "path_r2SCAN": {"columns": ["strain_percent", "stress_GPa", "energy_meV_per_atom", "volume_change_percent", "strain_along_z_percent", "the_Al–Sb_bond_that_stretches_most_ang", "gap_eV"], "rows": ["0.0 | 0.0 | 0.0 | 0.0 | 0.0 | 2.674 | 1.5", "1.4 | 0.37 | 0.5 | 0.0 | 0.0 | 2.674 | 1.4", "3.5 | 0.89 | 2.9 | 0.0 | 0.1 | 2.675 | 1.26", "7.0 | 1.67 | 11.3 | -0.1 | 0.1 | 2.678 | 1.0", "10.5 | 2.36 | 24.5 | -0.3 | 0.1 | 2.683 | 0.74", "14.0 | 2.93 | 42.0 | -0.6 | 0.1 | 2.69 | 0.5", "17.5 | 3.42 | 63.0 | -0.9 | 0.0 | 2.698 | 0.25", "21.0 | 3.81 | 87.1 | -1.3 | -0.1 | 2.706 | 0.0", "24.5 | 4.11 | 113.6 | -1.9 | -0.3 | 2.715 | 0.0", "28.0 | 4.27 | 141.8 | -2.6 | -0.7 | 2.724 | 0.0", "31.5 | 4.36 | 171.0 | -3.5 | -1.1 | 2.731 | 0.0", "35.0 | 4.39 | 201.0 | -4.4 | -1.6 | 2.739 | 0.0", "38.5 | 4.37 | 231.0 | -5.5 | -2.2 | 2.745 | 0.0", "42.0 | 4.33 | 260.8 | -6.7 | -3.0 | 2.752 | 0.0", "45.5 | 4.18 | 289.8 | -7.9 | -3.8 | 2.758 | 0.0"]}, "tests_of_stability_r2SCAN": {"columns": ["strain_percent", "lowest_phonon", "stiffness_of_the_softest_long_wave_GPa"], "rows": ["28.0 | 1.58 THz at q = (0.5, 0, 0.5) | 4.2"]}, "path_PBEsol_strain_percent_and_stress_GPa": "0.0 0.0; 1.4 0.32; 3.5 0.79; 7.0 1.47; 10.5 2.04; 14.0 2.52; 17.5 2.89; 21.0 3.13; 24.5 3.22; 28.0 3.22; 31.5 3.12", "path_RPBE_strain_percent_and_stress_GPa": "0.0 0.0; 1.4 0.34; 3.5 0.8; 7.0 1.51; 10.5 2.13; 14.0 2.66; 17.5 3.1; 21.0 3.45; 24.5 3.69; 28.0 3.78; 31.5 3.8; 35.0 3.72; 38.5 3.61", "at_the_highest_stress_r2SCAN": {"space_group": "Cm (8)", "stresses_xx_yy_zz_yz_xz_xy_GPa_tension_positive": [0.0, 0.0, 0.01, 0.0, 4.39, 0.0], "bonds_in_the_cell_with_their_lengths_unstrained_and_here_ang": ["2 Al–Sb: 2.67 to 2.74", "2 Al–Sb: 2.67 to 2.66"], "structure": {"cell_ang": [[0.081, 2.292, 3.509], [0.081, -2.292, 3.509], [3.582, 0.0, 3.509]], "atoms_ang": ["Al -0.043 0.000 0.045", "Sb 0.979 0.000 2.586"]}}, "gaps_there_on_HSE06's_mesh_eV": {"HSE06": 0.0, "r2SCAN": 0.0}, "run_times": ["r²SCAN relaxation of the crystal, in VASP (2 atoms): 251 s on 16 vCPUs (AMD EPYC).", "r²SCAN relaxations along the path, in VASP, 3 runs (2 atoms): 1,242 to 1,649 s each on 16 vCPUs (AMD EPYC, Intel Xeon).", "r²SCAN single point at the peak, and a trial of moments, in VASP (2 atoms): 741 s on 16 vCPUs (AMD EPYC).", "HSE06 single point at the peak, in VASP (2 atoms): 820 s on 32 vCPUs (AMD EPYC).", "r²SCAN single point at the peak, in VASP (2 atoms): 37 s on 16 vCPUs (AMD EPYC).", "r²SCAN phonons and stiffness of the unstrained crystal, in VASP (32 atoms): 3,959 s on 32 vCPUs (Intel Xeon).", "r²SCAN phonons and stiffness of the strained crystal, in VASP (32 atoms): 8,845 s on 32 vCPUs (Intel Xeon).", "PBEsol relaxation of the crystal, in VASP (2 atoms): 19 s on 16 vCPUs (AMD EPYC).", "PBEsol relaxations along the path, in VASP (2 atoms): 912 s on 16 vCPUs (Intel Xeon).", "RPBE relaxation of the crystal, in VASP (2 atoms): 33 s on 16 vCPUs (Intel Xeon).", "RPBE relaxations along the path, in VASP (2 atoms): 1,347 s on 16 vCPUs (Intel Xeon)."]}